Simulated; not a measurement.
{"formula": "Cm(SO4)F", "space_group": "Pnma", "property": "magnetic ground state among collinear orders", "method": {"name": "r²SCAN", "program": "dft", "known_error": "On compounds of Ce, Yb and the actinides in our tests, it told rightly whether a magnet has a net moment or is an antiferromagnet in 29 of 41, and gave moments to 30 of 43 that have no magnetic order."}, "notes": ["The moments are spins alone, and a site's is that within a sphere whose radius is about 0.4 of its atom's shortest bond.", "The values with spin–orbit coupling rest on a further run, with no atom moved and the spins started along c. All the others leave it out.", "Nearly all the compounds of Cm from which the hull is built are copies of like elements' compounds, so a missing competing phase is likelier than usual.", "The gap in r²SCAN is typically 20 to 30% too narrow, by our tests.", "With spin–orbit coupling a gap in r²SCAN is usually too narrow, so it needn't be nearer the real one than the gap without."], "caution": "Some of these results are doubtful; see the notes after them.", "values": {"magnetic_order": "antiferromagnetic", "kind_of_order_is_decided_in_this_method": true, "net_moment_μB_per_formula_unit": 0.0, "site_moments_μB": {"Cm": [6.38, -6.38]}, "with_spin_orbit": {"sizes_of_spin_moments_μB": {"Cm": 6.2}}, "without_it_on_the_same_k_points": {"sizes_of_spin_moments_μB": {"Cm": 6.38}}, "list_of_orders": [{"order": "the ground state's order (spins opposed in all of the Cm–Cm pairs at 4.18 Å, all at 4.51 Å and none at 6.52 Å)", "energy_meV_per_magnetic_atom": -2.6}, {"order": "spins opposed in half of the Cm–Cm pairs at 4.18 Å, all at 4.51 Å and none at 6.52 Å", "energy_meV_per_magnetic_atom": -2.2}, {"order": "spins opposed in half of the Cm–Cm pairs at 4.18 Å, all at 4.51 Å and all at 6.52 Å", "energy_meV_per_magnetic_atom": -2.1}, {"order": "spins opposed in none of the Cm–Cm pairs at 4.18 Å, all at 4.51 Å and none at 6.52 Å", "energy_meV_per_magnetic_atom": -1.7}, {"order": "parallel spins", "energy_meV_per_magnetic_atom": 0}]}, "structure": {"cell": {"a": 8.621, "b": 7.15, "c": 6.521}, "sites": [["Cm", "4c", 0.0559, 0.25, 0.1483], ["S", "4c", 0.4101, 0.25, 0.8128], ["O", "4c", 0.017, 0.25, 0.5141], ["O", "4c", 0.2482, 0.25, 0.8759], ["O", "8d", 0.0577, 0.5857, 0.1763], ["F", "4c", 0.294, 0.25, 0.3009]], "relaxed_in": "r²SCAN", "starting_structure": "a guess, made by putting other elements into another crystal's structure, with its cell estimated from like compounds, by learned potentials and a fit to DFT's volumes"}, "ground_state": {"method": "r²SCAN", "program": "dft", "energy_above_hull_meV_per_atom": 0}, "notes_on_the_results": {"notes": ["By their coarse meshes of k-points, the list's energies can be several meV off.", "Spins are opposed in all of the Cm–Cm pairs at 4.18 Å and in all at 4.51 Å. The spins form alternating (101) layers, 1.5 to 3.7 Å apart. The pairs that F bridges at over 140° are Cm–F–Cm at 4.51 Å (162°), all opposed.", "This is the lowest state found from 13 collinear starts. The list's distances and energies, per Cm, are from rougher runs with fewer k-points, on the structure relaxed from parallel spins. With the full k-points, and relaxed only where that promised a gain, this state lies 2.6 meV per Cm below parallel spins. Relaxing this order promised next to no gain, so its structure is the one to which the parallel start relaxed. In rougher runs, whose k-points may differ, another magnetic order lies only 1.3 meV per Cm above the one that is given, and has a gap in r²SCAN that is about 0.4 eV narrower. The list leaves out further states, from −1.7 up."]}}